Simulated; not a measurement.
{"subject": "Segregation of W to the Σ19 (116)[1-10] symmetric tilt boundary of Mo (bcc)", "series": ["Guests at the Σ19 (116)[1-10] symmetric tilt boundary of Mo (bcc), in which the guest changes", "W at the grain boundaries of Mo (bcc), in which the boundary changes", "W at the Σ19 (116)[1-10] symmetric tilt boundary of bcc metals, in which the host changes"], "method": "Plane-wave PAW r²SCAN, at a cutoff of 450 eV, with no spin–orbit coupling, zero-point energy or entropy. The periodic cell has 108 sites and one guest for every 0.61 nm² of the boundary, 8.2 Å from its images. Its size is fixed, and its second boundary, whose atoms are held, is 14.1 Å away. The learned potential PET-MAD proposed forms at the boundary from 30 starts. r²SCAN relaxed 14 of those forms, mostly the likeliest to be lowest. The perfect crystal, in a cell of 128 sites, was searched likewise. The starts had the guest both on sites and in holes, and an atom that it replaces goes to the perfect crystal. A guest beside a vacancy wasn't tried, and a large one may lie lower there. Relaxations ran to 0.015 eV/Å, looser than the program's default, on 6 k-points with a Gaussian smearing of 0.25 eV. Each energy is a single point on 32 k-points, at a smearing of 0.15 eV, with a search for lower electronic states, extrapolated to no smearing. In those the program solves a few k-points and interpolates to the rest, which isn't its default, and the search's trials take a coarser mesh. The other cells' meshes are about as dense. The other methods are such single points on r²SCAN's lowest structures, scaled to their own volume of Mo: PBEsol (330 eV, lengths × 0.9932) and RPBE (330 eV, lengths × 1.008). Neighbours are an element's atoms up to 1.25 times as far as its nearest. A segregation energy is a form's energy less that of the guest's lowest form in the perfect crystal, so a negative one means that the boundary binds it. Whether the guest would dissolve or precipitate isn't tested.", "known_errors": "In our tests on 14 cases in metals, twice the area moved the lowest segregation energy by 0.04 eV on average (6% of the mean size, and at most 0.20 eV), and the change in the work of separation by 0.05 eV on average (5% of the mean size, and at most 0.39 eV). Harder searches on other potentials found a form over 0.05 eV lower, in the bulk or at the boundary, in none of 40 random cases, and on the faces in 1 of 40.", "lab_check": "This sort missed its lab check, of segregation energies in metals. Differences between guests' enthalpies in one metal were off by 0.43 eV, or 139% of their measured size. The median of three of our higher-energy boundaries stood for a polycrystal. Ours is the lowest site's energy at 0 K, while a measurement is made hot, and averages over many sites.", "clean_boundary": {"method": "r²SCAN", "crystal": "bcc", "sigma": 19, "disorientation_deg": 26.53, "energy_J_m2": 2.155, "excess_volume_A": 0.3, "work_of_separation_J_m2": 4.65, "roomiest_hole_radius_A": 2.23, "roomiest_hole_radius_in_the_bulk_A": 1.76, "repeat_in_coincidence_cells": 1, "found_by": "A search of 2,052 trials on interatomic potentials, ranked by the learned PET-MAD, varied the grains' slide, the boundary's number of atoms and its repeat, at the crystal's composition. r²SCAN relaxed the lowest candidates, and this is the lowest of those that ended soundly, or the simplest that ties with it. Another form lies within 3% of its energy."}, "in_the_perfect_crystal": [{"form": "in place of Mo", "r²SCAN": {"site_without_the_guest": {"neighbours": "14 Mo at a mean 2.91 Å", "Voronoi_volume_A3": 15.6}, "guest_to_neighbours_A": {"Mo": [2.73, 2.73, 2.73, 2.73, 2.73, 2.73, 2.73, 2.73, 3.15, 3.15, 3.15, 3.15, 3.15, 3.15]}, "guest_Voronoi_volume_A3": 15.7, "largest_move_of_the_host_A": 0.0, "guest_Bader_charge_e": -0.18}}], "at_the_boundary": [{"form": "in place of Mo, 3.8 Å from the plane", "such_places_per_nm2": 3.27, "r²SCAN": {"site_without_the_guest": {"neighbours": "14 Mo at a mean 2.90 Å", "Voronoi_volume_A3": 15.5}, "guest_to_neighbours_A": {"Mo": [2.68, 2.7, 2.7, 2.71, 2.71, 2.71, 2.81, 2.81, 2.96, 3.1, 3.15, 3.15, 3.16, 3.16]}, "guest_Voronoi_volume_A3": 15.5, "largest_move_of_the_host_A": 0.01, "guest_Bader_charge_e": -0.12, "segregation_energy_eV": 0.0}}, {"form": "in place of Mo, 2.6 Å from the plane", "such_places_per_nm2": 3.27, "r²SCAN": {"site_without_the_guest": {"neighbours": "13 Mo at a mean 2.90 Å", "Voronoi_volume_A3": 16.3}, "guest_to_neighbours_A": {"Mo": [2.64, 2.74, 2.75, 2.76, 2.76, 2.76, 2.81, 2.81, 3.09, 3.09, 3.16, 3.16, 3.2]}, "guest_Voronoi_volume_A3": 16.3, "largest_move_of_the_host_A": 0.01, "guest_Bader_charge_e": -0.19, "segregation_energy_eV": 0.01}}, {"form": "in place of Mo, 3.7 Å from the plane", "such_places_per_nm2": 3.27, "r²SCAN": {"site_without_the_guest": {"neighbours": "13 Mo at a mean 2.89 Å", "Voronoi_volume_A3": 15.7}, "guest_to_neighbours_A": {"Mo": [2.64, 2.71, 2.74, 2.74, 2.74, 2.74, 2.74, 2.77, 3.14, 3.14, 3.16, 3.17, 3.17]}, "guest_Voronoi_volume_A3": 15.7, "largest_move_of_the_host_A": 0.01, "guest_Bader_charge_e": -0.19, "segregation_energy_eV": 0.02}}, {"form": "in place of Mo, 3.1 Å from the plane", "such_places_per_nm2": 3.27, "r²SCAN": {"site_without_the_guest": {"neighbours": "13 Mo at a mean 2.89 Å", "Voronoi_volume_A3": 15.9}, "guest_to_neighbours_A": {"Mo": [2.65, 2.71, 2.73, 2.73, 2.73, 2.75, 2.75, 2.77, 3.12, 3.12, 3.15, 3.15, 3.17]}, "guest_Voronoi_volume_A3": 15.9, "largest_move_of_the_host_A": 0.01, "guest_Bader_charge_e": -0.2, "segregation_energy_eV": 0.02}}, {"form": "in place of Mo, 3.3 Å from the plane", "such_places_per_nm2": 3.27, "r²SCAN": {"site_without_the_guest": {"neighbours": "14 Mo at a mean 2.90 Å", "Voronoi_volume_A3": 15.5}, "guest_to_neighbours_A": {"Mo": [2.67, 2.69, 2.69, 2.7, 2.7, 2.7, 2.84, 2.91, 2.92, 3.08, 3.16, 3.16, 3.17, 3.17]}, "guest_Voronoi_volume_A3": 15.5, "largest_move_of_the_host_A": 0.02, "guest_Bader_charge_e": -0.12, "segregation_energy_eV": 0.02}}, {"form": "in place of Mo, 2.7 Å from the plane", "such_places_per_nm2": 3.27, "r²SCAN": {"site_without_the_guest": {"neighbours": "14 Mo at a mean 2.92 Å", "Voronoi_volume_A3": 15.7}, "guest_to_neighbours_A": {"Mo": [2.61, 2.69, 2.71, 2.73, 2.73, 2.78, 2.78, 2.81, 3.12, 3.12, 3.17, 3.18, 3.18, 3.22]}, "guest_Voronoi_volume_A3": 15.7, "largest_move_of_the_host_A": 0.02, "guest_Bader_charge_e": -0.14, "segregation_energy_eV": 0.03}}, {"form": "in place of Mo, 0.5 Å from the plane (the tightest site)", "such_places_per_nm2": 3.27, "r²SCAN": {"site_without_the_guest": {"neighbours": "11 Mo at a mean 2.75 Å", "Voronoi_volume_A3": 14.7}, "guest_to_neighbours_A": {"Mo": [2.57, 2.57, 2.62, 2.64, 2.64, 2.65, 2.65, 2.82, 2.92, 3.11, 3.11]}, "guest_Voronoi_volume_A3": 14.8, "largest_move_of_the_host_A": 0.01, "guest_Bader_charge_e": -0.35, "segregation_energy_eV": 0.11}}, {"form": "in place of Mo, 1.0 Å from the plane (the roomiest site)", "such_places_per_nm2": 3.27, "r²SCAN": {"site_without_the_guest": {"neighbours": "11 Mo at a mean 2.99 Å", "Voronoi_volume_A3": 19.6}, "guest_to_neighbours_A": {"Mo": [2.65, 2.67, 2.76, 2.76, 2.93, 3.05, 3.11, 3.11, 3.24, 3.24, 3.26]}, "guest_Voronoi_volume_A3": 19.5, "largest_move_of_the_host_A": 0.02, "guest_Bader_charge_e": -0.04, "segregation_energy_eV": 0.23}}], "lowest_form": {"segregation_energy_eV": {"r²SCAN": 0.0, "PBEsol": 0.0, "RPBE": 0.0}, "agreement": "In r²SCAN, PBEsol and RPBE the value is within 0.05 eV of zero."}, "cohesion": {"method": "The cell is parted at the weakest cut that was found for the clean boundary (others may be as weak) by 13 Å of vacuum, with a dipole correction, and relaxed. The change in the work of separation is the guest's energy on the faces less that in its lowest form at the boundary (Rice and Wang's measure), so a positive one strengthens it and a negative one embrittles it. This is ideal brittle parting, with no plasticity, and it matters only as far as the guest gathers there. r²SCAN relaxed 3 of the potential's forms on the faces. Some places that would also draw an added Mo atom out of the perfect crystal aren't counted for an added guest.", "lab_check": "This sort passed its lab check, of the sign of a guest's effect on cohesion in metals. Most of those measurements are loose, and the size of the change is unchecked.", "with_the_guest_in_its_lowest_form_on_or_just_under_either_face": {"form": "in place of Mo, 2.3 Å beneath the outermost plane of a face", "r²SCAN": {"site_without_the_guest": {"neighbours": "13 Mo at a mean 2.88 Å", "Voronoi_volume_A3": 15.8}, "guest_to_neighbours_A": {"Mo": [2.58, 2.67, 2.67, 2.75, 2.76, 2.76, 2.76, 2.76, 3.15, 3.15, 3.16, 3.16, 3.17]}, "guest_Voronoi_volume_A3": 15.8, "largest_move_of_the_host_A": 0.03, "guest_Bader_charge_e": -0.14, "change_in_work_function_eV": 0.0, "segregation_energy_eV": 0.0}, "change_in_work_of_separation_eV_per_guest": {"r²SCAN": 0.0, "PBEsol": 0.0, "RPBE": 0.0}, "at_this_coverage": {"r²SCAN": {"J_m2": 0.0, "percent_of_the_clean_work": 0.0}}, "agreement": "In r²SCAN, PBEsol and RPBE the value is within 0.05 eV of zero."}, "with_the_guest_left_where_that_cut_finds_it": "That cut misses the guest, which stays 2.9 Å under a face."}, "structure": {"about": "The lowest form at the boundary, relaxed in r²SCAN, in Å, from the guest outwards. The boundary is normal to z.", "cell": [[4.456, 6.867, 0.0], [-4.456, 6.867, 0.0], [0.0, 0.0, 28.196]], "atoms": "W 0.00 0.00 0.00; Mo 0.00 2.51 -0.96; Mo 2.23 0.34 -1.49; Mo -2.23 0.34 -1.49; Mo 0.00 -1.84 -1.99; Mo 2.23 -0.35 1.50; Mo -2.23 -0.35 1.50; Mo 0.00 -2.59 1.09; Mo 0.00 1.80 2.16; Mo 0.00 -0.71 2.88; Mo 0.00 0.70 -3.02; Mo -2.23 2.14 0.61; Mo 2.23 2.14 0.61; Mo -2.23 -2.20 -0.44; Mo 2.23 -2.20 -0.44; Mo 2.23 2.85 -2.48; Mo -2.23 2.85 -2.48; Mo 0.00 4.28 1.09; Mo 2.23 -1.47 -3.52; Mo -2.23 -1.47 -3.52; Mo -4.46 0.00 0.00; Mo 0.00 -4.37 -0.96; Mo 2.23 -3.01 2.70; Mo -2.23 -3.01 2.70; Mo -2.23 -0.98 4.26; Mo 2.23 -0.98 4.26; Mo 0.00 3.22 -4.02; Mo 0.00 -1.11 -5.06; Mo 2.23 1.07 -4.57; Mo -2.23 1.07 -4.57; Mo 0.00 -3.16 4.27; Mo 0.00 5.03 -1.99; Mo 0.00 -3.65 -4.02; Mo 0.00 -5.06 2.16; Mo 2.23 1.58 4.79; Mo -2.23 1.58 4.79; Mo 0.00 3.71 4.27; Mo 0.00 -0.62 5.64; Mo 0.00 1.42 -6.11; Mo 0.00 1.88 6.40; Mo 0.00 6.16 2.88; Mo 2.23 -3.29 -5.53; Mo -2.23 -3.29 -5.53; Mo 0.00 -6.17 -3.03; Mo 2.23 -2.88 5.96; Mo -2.23 -2.88 5.96; Mo 2.23 -0.74 -6.60; Mo -2.23 -0.74 -6.60; Mo 2.23 -0.26 7.08; Mo -2.23 -0.26 7.08; Mo 0.00 -2.95 -7.02; Mo 0.00 5.76 -5.05; Mo 0.00 -2.47 7.50; Mo 0.00 3.92 -7.02; Mo 0.00 -4.98 6.40; Mo 0.00 -0.33 -8.13; Mo 0.00 -5.45 -6.11; Mo 2.23 1.77 -7.69; Mo -2.23 1.77 -7.69; Mo 0.00 6.24 5.64; Mo 0.00 0.09 8.57; Mo 2.23 2.24 7.99; Mo -2.23 2.24 7.99; Mo 0.00 4.39 7.50; Mo 2.23 -2.59 -8.46; Mo -2.23 -2.59 -8.46; Mo 0.00 2.08 -9.31; Mo 2.23 -2.10 9.04; Mo -2.23 -2.10 9.04; Mo 0.00 2.60 9.53; Mo 2.23 -0.05 -9.83; Mo -2.23 -0.05 -9.83; Mo 0.00 -2.23 -9.85; Mo 2.23 0.44 10.08; Mo -2.23 0.44 10.08; Mo 0.00 6.54 -8.13; Mo 0.00 -4.27 9.53; Mo 0.00 -4.79 -9.31; Mo 0.00 -1.73 10.58; Mo 0.00 4.64 -9.85; Mo 0.00 -6.78 8.57; Mo 0.00 -0.19 -11.40; Mo 0.00 0.81 11.62; Mo 2.23 2.96 11.07; Mo -2.23 2.96 11.07; Mo 2.23 -2.49 -11.22; Mo -2.23 -2.49 -11.22; Mo 0.00 5.14 10.58; Mo 2.23 1.86 -11.94; Mo -2.23 1.86 -11.94; Mo 2.23 -1.36 12.11; Mo -2.23 -1.36 12.11; Mo 0.00 -2.85 -12.60; Mo 0.00 3.33 12.60; Mo 0.00 -3.54 12.60; Mo 0.00 -6.06 11.62; Mo 0.00 6.68 -11.40; Mo 2.23 -0.61 -13.01; Mo -2.23 -0.61 -13.01; Mo 0.00 4.02 -12.60; Mo 2.23 1.16 13.14; Mo -2.23 1.16 13.14; Mo 0.00 1.52 -13.49; Mo 0.00 -1.00 13.66; Mo 0.00 -5.34 -13.49; Mo 2.23 -3.20 14.09; Mo -2.23 -3.20 14.09; Mo 0.00 5.87 13.66"}, "run_times": ["relaxations with the learned potential PET-MAD, which propose the guest's sites, 3 runs (108 to 128 atoms): 43 to 237 s each on 16 vCPUs (AMD EPYC).", "r²SCAN relaxation, 25 runs (108 to 129 atoms): 177 to 902 s each on 8 vCPUs (AMD EPYC, Intel Xeon).", "r²SCAN single point, with a search for lower electronic states, in the DFT code, 10 runs (108 to 128 atoms): 340 to 868 s each on 16 vCPUs (AMD EPYC, Intel Xeon).", "r²SCAN single point, with a search for lower electronic states, in the DFT code, 5 runs (108 to 128 atoms): 34 to 54 s each on one H200.", "PBEsol stresses of the perfect crystal, for its lattice, in the DFT code (1 atoms): 5 s on 16 vCPUs (AMD EPYC).", "PBEsol single point, with a search for lower electronic states, in the DFT code, 5 runs (108 to 128 atoms): 21 to 34 s each on one H200.", "RPBE stresses of the perfect crystal, for its lattice, in the DFT code (1 atoms): 4 s on 16 vCPUs (AMD EPYC).", "RPBE single point, with a search for lower electronic states, in the DFT code, 4 runs (108 to 128 atoms): 20 to 24 s each on one H200.", "RPBE single point, with a search for lower electronic states, in the DFT code (128 atoms): 17 s on one H100.", "PBEsol single point, with a search for lower electronic states, in the DFT code, 2 runs (108 atoms): 426 to 432 s each on 8 vCPUs (AMD EPYC, Intel Xeon).", "RPBE single point, with a search for lower electronic states, in the DFT code, 2 runs (108 atoms): 624 to 703 s each on 8 vCPUs (AMD EPYC, Intel Xeon)."]}